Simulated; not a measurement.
{"formula": "Sr2Zn(SeO3)3", "space_group": "P-1", "property": "band gap", "method": {"name": "HSE06, without phonons or spin–orbit coupling, but for the values that name the coupling", "program": "dft", "known_error": "In our tests on crystals other than halides to which it gave 4 to 6 eV, HSE06 missed 14 measured band gaps by 0.4 eV on average, nearly always too narrow, and 28 edges of absorption by as much, either way."}, "notes": ["HSE06's band edges were sought on its k-mesh, at points where the ground state's bands lie at or near their edges, and where its own levels pointed to a narrower gap. So a place that symmetry doesn't fix is usually taken from those bands, and is only rough.", "Coordinates of k are in the reciprocal axes of the conventional cell."], "structure": {"cell": {"a": 7.362, "b": 7.619, "c": 8.743, "alpha": 103.23, "beta": 105.37, "gamma": 95.38}, "sites": [["Sr", "2i", 0.1243, 0.4828, 0.306], ["Sr", "2i", 0.2541, 0.9128, 0.11], ["Zn", "2i", 0.4107, 0.6599, 0.7464], ["Se", "2i", 0.1366, 0.9155, 0.7042], ["Se", "2i", 0.2635, 0.3626, 0.912], ["Se", "2i", 0.4038, 0.2108, 0.5443], ["O", "2i", 0.0093, 0.1245, 0.1811], ["O", "2i", 0.0244, 0.2984, 0.8547], ["O", "2i", 0.1321, 0.6973, 0.5955], ["O", "2i", 0.2734, 0.5902, 0.9135], ["O", "2i", 0.3236, 0.3597, 0.1136], ["O", "2i", 0.3327, 0.4205, 0.5698], ["O", "2i", 0.3538, 0.9448, 0.8482], ["O", "2i", 0.3731, 0.748, 0.3275], ["O", "2i", 0.4365, 0.1824, 0.356]], "relaxed_in": "r²SCAN", "starting_structure": "a guess, made by putting other elements into another crystal's structure, and relaxing or resizing it with learned potentials"}, "values": {"band_gap_eV": 5.44, "gap_type": "indirect", "valence_top_at": "zone-boundary point k = (0, 0.5, −0.5)", "conduction_bottom_at": "near k = (−0.5, 0.41, 0.03)", "least_direct_gap_eV": 5.49, "least_direct_gap_at": "near k = (−0.52, 0.35, 0.16)", "band_gap_with_spin_orbit_eV": 5.44}, "ground_state": {"method": "r²SCAN", "program": "dft", "energy_above_hull_meV_per_atom": 0, "band_gap_eV": 4.41, "magnetic_order": "none"}, "notes_on_the_results": {"notes": ["Spin–orbit coupling doesn't change the gap in r²SCAN on this structure, and so is taken not to change HSE06's."]}, "run_times": {"this_property": ["HSE06 single point with band energies (30 atoms, 18 k-points, bands at 8 k-points): 42 s on 16 vCPUs (AMD EPYC).", "r²SCAN+SOC single point with band energies (30 atoms, 3×3×3 k-mesh, with a search for the band edges over many further k-points): 38 s on 16 vCPUs (AMD EPYC).", "Together these used 21 vCPU-minutes.", "Of these, the runs added for a study of the band edges with spin–orbit coupling (methods run: r²SCAN+SOC) used 10 vCPU-minutes.", "A calculation may also rest on runs that weren't added for it."]}}